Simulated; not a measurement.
{"formula": "Li6PaO6", "space_group": "R-3m", "property": "magnetic ground state among collinear orders", "method": {"name": "r²SCAN", "program": "dft", "known_error": "On oxides and halides that come out as metals without a U in our tests, it told rightly whether a magnet has a net moment or is an antiferromagnet in 25 of 44, and gave moments to 32 of 38 that have no magnetic order. Its competing phases and elements may have used any of our builds. Put on one zero, their energies agreed within 0.13 meV per atom in nine of ten, but about one magnetic run in fifty ended in another state."}, "notes": ["The moments are spins alone, and a site's is that within a sphere whose radius is about 0.4 of its atom's shortest bond.", "The values with spin–orbit coupling rest on a further run, with no atom moved and the spins started along c. All the others leave it out.", "Few compounds of Pa have been made, so a missing competing phase is likelier than usual.", "Without a U, r²SCAN can turn an insulating oxide or halide with moments into a metal.", "r²SCAN can give a metal moments that are too large, or that the real one lacks, and can choose the wrong order."], "caution": "Some of these results are doubtful; see the notes after them.", "values": {"magnetic_order": "ferromagnetic", "kind_of_order_is_decided_in_this_method": true, "net_moment_μB_per_formula_unit": 1.0, "magnetisation_T": 0.077, "site_moments_μB": {"Pa": 0.08, "O": 0.14}, "spin_polarisation_at_fermi_level_percent": -80, "whole_band_gap_of_the_insulating_spin_eV": 3.97, "with_spin_orbit": {"net_spin_moment_μB_per_formula_unit": 0.62}, "without_it_on_the_same_k_points": {"net_spin_moment_μB_per_formula_unit": 1.0}, "list_of_orders": [{"order": "parallel spins", "energy_meV_per_magnetic_atom": 0}, {"order": "no moments", "energy_meV_per_magnetic_atom": 25}]}, "structure": {"cell": {"a": 8.459, "c": 7.367}, "sites": [["Li", "18f", 0.3561, 0, 0], ["Pa", "3a", 0, 0, 0], ["O", "18h", 0.1279, 0.8721, 0.1436]], "relaxed_in": "r²SCAN", "starting_structure": "a guess, made by putting other elements into another crystal's structure, and relaxing or resizing it with learned potentials"}, "ground_state": {"method": "r²SCAN", "program": "dft", "energy_above_hull_meV_per_atom": 17}, "notes_on_the_results": {"notes": ["By their coarse meshes of k-points, the list's energies can be several meV off.", "The polarisation is averaged over about 0.1 eV, and is negative since it favours the minority spin.", "This is the lowest state found from five collinear starts. The list's distances and energies, per Pa, are from rougher runs with fewer k-points, on the structure relaxed from parallel spins. With the full k-points, and relaxed only where that promised a gain, the best other state lies 24 meV per Pa higher.", "The ground state's Fermi level lies about 0.4 eV below a gap of about 3.5 eV, with 1 hole between them for every 13 atoms. It is a half-metal, with its gap in the majority spin. The polarisation's average reaches an edge of that gap, so the polarisation isn't a half-metal's 100% in the other spin, and the crystal may only be near one.", "Spin–orbit coupling takes the ground state's density of states at the Fermi level from 0.20 to 0.29 per eV per atom."]}}